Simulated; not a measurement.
{"material": "Fd-3m Bi₂Ir₂O₇(111) on R-3m RbSmO₂(0001)", "family": "metals on semiconductors and insulators", "design": {"substrate": "RbSmO2", "film": "Bi2Ir2O7", "fit": 1}, "method": "One abrupt interface between two stoichiometric slabs in vacuum, at 0 K, with the film strained to the substrate. Indices are on the axes of each space group's standard setting. Each crystal was relaxed beforehand in r²SCAN+rVV10 in VASP. The learned potential PET-MAD ranked its faces and endings, and with D3 chose the arrangement, and but for magnetic metals and some other magnets set the film's thinning and inner displacements and each slab's far face, which DFT holds as they are. r²SCAN+rVV10 in our DFT code (PAW, 480 eV, dipole correction) relaxed up to 6 Å on each side of the interface, and the same atoms of each slab alone, for up to three pairs of endings. The values are those of the pair with the highest work of separation less the cost of its two cuts, which is the potential's less what the bare slabs gain in DFT. Band edges are those of the unstrained bulk crystals in HSE06, plus any spin–orbit shift from r²SCAN in VASP, lined up by the atoms' potentials in each slab's middle, and followed to the interface along any field there.", "check_against_measurements": {"summary": "The barriers were compared with published measurements on 249 pairs, whatever face was measured and with a pair's two barriers related by its measured gap, and were 0.45 eV off for electrons and 0.53 for holes (root mean square), with the largest misses on wide gaps. Their differences between two substrates under one metal beat predicting none, though for electrons only narrowly without the gaps of over 5 eV, but those between two metals on one substrate didn't: they were 0.44 eV off against 0.38, though 70% of those measured at 0.2 eV or more had the right sign. The works were compared with those of 62 pairs, mostly from liquid drops on ceramics or glass and then raised by 28% (the median by which the solid metals' calculated surface energies exceed their liquids' measured surface tensions), and were 0.76 J/m² too high on average, most of all on nitrides, SiC and diamond, and their differences were worse than predicting none (1.04 against 0.54 J/m²). The dipole is unchecked. Where two metals' barriers were calculated to differ by 0.65 eV or more, the measured difference was typically a third of that, so a ranking of metals is the calculation's, and may not hold in real contacts. The 25 electron barriers that were calculated at 0.6 eV or less, with 1.5 eV or more for holes, were 0.5 eV too low on average. About a fifth of the library was added after this comparison: most of its magnets, ordered alloys and semimetals, every crystal of over 24 atoms, and those with Pr, Nd or a noble gas. Eleven electron barriers with those metals, seven of them Cr's, were then 0.77 eV off, or 0.43 without Cr on BN, which was 2.2 eV too low. Three more were stopped unfinished.", "properties": {"electron barrier": {"bar": "missed, with an error in a change of substrate of 0.63 eV, against a bar of 0.40 and 1.31 for predicting no change", "least_change_taken_as_resolved": "0.65 eV"}, "hole barrier": {"bar": "missed, with an error in a change of substrate of 0.80 eV, against a bar of 0.40 and 1.71 for predicting no change", "least_change_taken_as_resolved": "0.8 eV"}}, "failed": {"a barrier's change between two metals on one substrate": "an error of 0.44 eV, against a bar of 0.40 and 0.38 for predicting no change", "work of separation": "an error in a change of 1.04 J/m², against a bar of 0.45 and 0.54 for predicting no change"}}, "known_limit": "Against measurements of liquid metals on crystals with a gap, this method's works of separation did worse than predicting no change. They are those of ideal, clean faces, and can be many times the measured ones, above all on diamond, SiC and nitrides. Where our DFT code holds a lanthanide's 4f shell in the core, it uses pslibrary's PAW files with an added f projector. That projector was set by agreement with VASP, so a repeat in VASP isn't wholly independent.", "warnings": ["The 4f electrons of Sm are held in the core, as for a trivalent atom, by pslibrary's PAW files with an added f projector that was set by agreement with VASP.", "Nothing tests how far the two crystals would react in time, or whether this interface could be grown. Other faces, endings or oxygen contents can give very different values."], "caution": "Some of these results are doubtful; see the notes after them.", "substrate": {"formula": "RbSmO2", "space_group": "R-3m", "lattice_lengths_A": [3.572, 3.572, 19.51], "face": "(0001)", "cells_in_the_ending": 2, "outer_planes_before_relaxing": "Rb, O₂ at 2.1 Å", "on_the_relaxed_bare_face": "each element's outermost atom lies at a depth of 0.0 Å for Rb, 1.7 Å for O and 2.9 Å for Sm", "hse06_gap_eV": 4.88, "r2scan_rvv10_gap_without_spin_orbit_coupling_eV": 3.89, "spin_orbit_coupling_included": true, "bare_ionisation_energy_eV": 2.38, "bare_electron_affinity_eV": -2.5}, "film": {"formula": "Bi2Ir2O7", "space_group": "Fd-3m", "lattice_lengths_A": [10.308, 10.308, 10.308], "face": "(111)", "cells_in_the_ending": 1, "outer_planes_before_relaxing": "O₄, Bi₃Ir at 1.0 Å, O₄ at 1.9 Å", "on_the_relaxed_bare_face": "each element's outermost atom lies at a depth of 0.0 Å for O, 0.9 Å for Bi and 1.0 Å for Ir", "note": "The lattice lengths are the unstrained crystal's, and the bare levels the strained film's.", "bare_work_function_eV": 5.79}, "fit": "1 cell of Bi₂Ir₂O₇(111) on 4 of RbSmO₂(0001), with [01-1] along [1-210], in 44.2 Å² and 92 atoms; the film is strained by −2.0% and −2.0% in the plane and +1.8% along its normal", "values": {"electron_barrier_eV": 4.2, "hole_barrier_eV": 0.68, "work_of_separation_J_per_m2": 0.71, "shortest_distance_across_A": 2.92, "interface_dipole_eV": 4.09}, "standard_errors": {}, "definitions": {"electron_barrier_eV": "The substrate's conduction edge less the Fermi level.", "hole_barrier_eV": "The Fermi level less the substrate's valence edge.", "work_of_separation_J_per_m2": "The energy to part the interface into two relaxed slabs, with the film still strained.", "shortest_distance_across_A": "The shortest distance between an atom of the substrate and one of the film.", "interface_dipole_eV": "How far joining raises the film's levels against the substrate's, from where a common vacuum level puts them."}, "search": ["the learned potential PET-MAD, with D3's dispersion, relaxed 32 placings of 2 pairs of endings, and has a work of separation of 0.89 J/m² for this one", "RbSmO₂(0001) is made neutral by a partly filled outer plane, and ends, before relaxing and in 2 cells of its face, in Rb, O₂ at 2.1 Å", "Bi₂Ir₂O₇ ends, before relaxing and in one cell of its face, in O₄, Bi₃Ir at 1.0 Å, O₄ at 1.9 Å", "the potential has no spin, and was given Y in place of Sm"], "other_endings": ["in the same DFT with Bi₂Ir₂O₇ ending in O₃, BiIr₃ at 0.5 Å, O₃ at 1.0 Å, O₄ at 2.5 Å, which ranks 0.28 J/m² behind: electron barrier 4.18 eV, hole barrier 0.71 eV, dipole +2.25 eV and work of separation 0.42 J/m², with a bare work function of 3.92 eV for Bi₂Ir₂O₇ and O–Rb nearest across (its joined cell's furthest atom, of O, moved 0.32 Å; less sure, for states deep in a bare slab's gap)"], "bonding": "shortest distance across 2.92 Å (O–Rb, the film's atom first); contacts within 1.17 times their covalent radii and 0.7 Å of both atoms' shortest: O–Rb 13.6 per nm² at 2.92–3.13 Å", "structure": {"cell_A": [[-7.144, 0.0, 0.0], [3.572, -6.187, 0.0], [0.0, 0.0, 46.08]], "symbols": "Rb O O Sm Sm O O Rb Rb O O Sm Sm O O Rb Rb O O Sm Sm O O Rb Rb O O Sm Sm O O Rb Rb O O Sm Sm O O Rb Rb O O Sm Sm O O Rb O O O Bi Ir Ir Ir O O O O O O O Bi Bi Bi Ir O O O O O O O Bi Ir Ir Ir O O O O O O O Bi Bi Bi Ir O O O O", "substrate_atoms": 48, "positions_from_the_learned_potential_A": [[-1.92, -3.17, 7.11], [-3.53, -4.1, 9.04], [-0.08, -4.17, 8.92], [0.01, -2.06, 9.99], [-1.81, -5.17, 10.12], [-1.76, -3.08, 11.21], [1.74, -3.12, 11.16], [0.0, -4.12, 13.25], [-3.57, -4.12, 13.25], [-1.79, -5.16, 15.32], [0.0, -2.06, 15.32], [1.79, -3.09, 16.5], [-1.79, -3.09, 16.5], [-0.0, -4.12, 17.68], [-3.57, -4.12, 17.68], [0.0, -2.06, 19.75], [-1.79, -5.16, 19.75], [-1.81, -3.1, 21.68], [-3.55, -6.17, 21.73], [-3.59, -4.13, 22.97], [0.01, -4.12, 22.85], [-0.04, -2.09, 23.88], [-1.74, -5.12, 23.95], [-1.69, -3.07, 25.99], [-3.7, -0.08, 7.11], [-5.32, -1.01, 9.04], [-1.86, -1.07, 8.92], [1.8, -5.15, 9.99], [-3.59, -2.07, 10.12], [0.02, -6.17, 11.21], [-0.04, -0.02, 11.16], [-1.79, -1.03, 13.25], [-5.36, -1.03, 13.25], [-3.57, -2.06, 15.32], [1.79, -5.16, 15.32], [3.57, -6.19, 16.5], [0.0, -6.19, 16.5], [-1.79, -1.03, 17.68], [-5.36, -1.03, 17.68], [1.79, -5.16, 19.75], [-3.57, -2.06, 19.75], [-3.59, -0.01, 21.68], [-5.33, -3.08, 21.73], [-5.38, -1.04, 22.97], [-1.78, -1.03, 22.87], [1.74, -5.18, 23.88], [-3.52, -2.03, 23.97], [0.06, -6.1, 25.99], [-0.08, -0.02, 38.97], [-1.52, -2.52, 38.97], [-2.96, -0.02, 38.97], [-1.53, -4.99, 38.72], [2.05, -5.04, 38.37], [0.21, -1.86, 38.38], [-3.25, -1.86, 38.38], [0.52, -3.8, 37.93], [-5.09, -1.15, 37.95], [-3.56, -3.8, 37.94], [2.05, -5.3, 36.44], [-3.02, -1.72, 36.44], [-0.02, -1.72, 36.44], [-1.52, -4.98, 36.62], [-5.09, -0.81, 35.46], [-3.26, -3.97, 35.46], [0.23, -3.97, 35.46], [-1.52, -0.85, 35.46], [-5.09, -2.92, 34.77], [-1.52, -2.56, 34.4], [3.53, -6.18, 34.41], [-3.0, -0.0, 34.4], [-0.03, -4.12, 32.94], [-5.09, -0.5, 32.93], [-2.99, -4.12, 32.93], [-5.11, -2.92, 32.4], [-1.51, -2.91, 32.42], [0.28, -6.01, 32.42], [-3.3, -6.01, 32.42], [-2.99, -1.71, 31.9], [2.06, -5.33, 31.89], [-0.03, -1.7, 31.89], [-1.5, -3.27, 30.47], [-2.99, -5.84, 30.46], [-0.02, -5.81, 30.46], [-5.14, -2.95, 30.21], [2.04, -5.02, 29.32], [0.25, -1.83, 29.32], [-3.24, -1.89, 29.43], [-1.51, -4.98, 29.43], [-1.6, -0.9, 28.26], [-5.07, -0.55, 28.47], [-0.0, -4.12, 28.41], [-3.02, -4.08, 28.46]], "relaxed_positions_A": [[-1.92, -3.17, 7.11], [-3.53, -4.1, 9.04], [-0.08, -4.17, 8.92], [0.01, -2.06, 9.99], [-1.81, -5.17, 10.12], [-1.76, -3.08, 11.21], [1.74, -3.12, 11.16], [0.0, -4.12, 13.25], [-3.57, -4.12, 13.25], [-1.79, -5.16, 15.32], [0.0, -2.06, 15.32], [1.79, -3.09, 16.5], [-1.79, -3.09, 16.5], [0.0, -4.12, 17.68], [-3.57, -4.12, 17.68], [0.0, -2.06, 19.75], [-1.79, -5.16, 19.75], [-1.82, -3.11, 21.75], [-3.54, -6.17, 21.82], [-3.59, -4.13, 23.08], [0.0, -4.13, 22.91], [-0.06, -2.1, 24.02], [-1.72, -5.12, 24.12], [-1.66, -3.07, 26.11], [-3.7, -0.08, 7.11], [-5.32, -1.01, 9.04], [-1.86, -1.07, 8.92], [1.8, -5.15, 9.99], [-3.59, -2.07, 10.12], [0.02, -6.17, 11.21], [-0.04, -0.02, 11.16], [-1.79, -1.03, 13.25], [-5.36, -1.03, 13.25], [-3.57, -2.06, 15.32], [1.79, -5.16, 15.32], [3.57, -6.19, 16.5], [0.0, -6.19, 16.5], [-1.79, -1.03, 17.68], [-5.36, -1.03, 17.68], [1.79, -5.16, 19.75], [-3.57, -2.06, 19.75], [-3.6, -0.02, 21.75], [-5.32, -3.07, 21.81], [-5.37, -1.04, 23.08], [-1.79, -1.03, 22.93], [1.72, -5.18, 24.02], [-3.51, -2.03, 24.14], [0.07, -6.1, 26.11], [-0.07, -0.02, 38.97], [-1.52, -2.52, 38.98], [-2.96, -0.02, 38.97], [-1.52, -4.99, 38.72], [2.05, -5.04, 38.37], [0.21, -1.86, 38.38], [-3.25, -1.86, 38.38], [0.53, -3.8, 37.93], [-5.09, -1.15, 37.95], [-3.56, -3.8, 37.94], [2.06, -5.3, 36.44], [-3.02, -1.72, 36.44], [-0.01, -1.72, 36.44], [-1.52, -4.98, 36.62], [-5.09, -0.81, 35.46], [-3.26, -3.97, 35.46], [0.23, -3.97, 35.46], [-1.51, -0.85, 35.46], [-5.09, -2.92, 34.77], [-1.51, -2.56, 34.4], [3.53, -6.18, 34.41], [-2.99, 0.0, 34.4], [-0.03, -4.12, 32.94], [-5.08, -0.5, 32.94], [-2.99, -4.12, 32.94], [-5.11, -2.93, 32.41], [-1.51, -2.92, 32.41], [0.27, -6.0, 32.41], [-3.3, -6.01, 32.41], [-2.99, -1.71, 31.88], [2.06, -5.33, 31.87], [-0.03, -1.7, 31.88], [-1.5, -3.26, 30.46], [-2.99, -5.83, 30.46], [-0.02, -5.82, 30.46], [-5.13, -2.94, 30.24], [2.05, -5.01, 29.33], [0.27, -1.82, 29.34], [-3.25, -1.88, 29.46], [-1.51, -4.97, 29.44], [-1.58, -0.89, 28.35], [-5.07, -0.53, 28.49], [-0.01, -4.12, 28.44], [-3.01, -4.09, 28.49]], "largest_force_eV_per_A": 0.029}, "notes_on_the_results": {"warnings": ["Alone, the slab of RbSmO₂ has states deep in its gap, as a face that isn't fully reconstructed does. Its bare levels, the dipole and the work may therefore be far from a real surface's, and so may the line-up where the crystals hardly bond."]}, "run_times": ["structure search with the learned potential PET-MAD and D3 (92 atoms): 325 s on 16 vCPUs (AMD EPYC).", "r²SCAN+rVV10 potentials and edges of a bulk crystal in our DFT code (4 atoms): 6 s on 16 vCPUs (Intel Xeon).", "HSE06 band edges of a bulk crystal in our DFT code (4 atoms): 40 s on 16 vCPUs (AMD EPYC).", "r²SCAN+rVV10 relaxation of a slab in our DFT code, 5 runs (44 to 92 atoms): 96 to 1,459 s each on 16 vCPUs (AMD EPYC, Intel Xeon).", "r²SCAN+rVV10 single point of a slab in our DFT code, 5 runs (44 to 92 atoms): 45 to 462 s each on 16 vCPUs (AMD EPYC, Intel Xeon)."]}